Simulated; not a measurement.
{"formula": "Fr2ThF7", "space_group": "C2/c", "property": "orbital make-up of the electronic states", "method": {"name": "r²SCAN, with Löwdin's projections of the states", "program": "our DFT code", "known_error": "In our tests on 61 crystals, our DFT code and VASP agreed within 0.05 eV on a centre and 1 point on a share nine times in ten, but another choice of orbitals often changes a share by 10 to 60% of itself, and typically moves a centre by 0.1 eV, or by 0.3 for an early metal's d and 0.7 for a metal's p."}, "notes": ["Our DFT code projects the states on free atoms' orbitals, made orthogonal by Löwdin's method, and our own script averages over energy, so counts and shares are approximate.", "A shell's centre is the mean energy of the middle 80% of its filled states, over all its element's atoms, and its marks are the means around their 10% and 90% points. Its count includes its share of the bonds, so a formally empty shell has one too.", "What a shell has below the lowest energy that is counted, as in the 2s bands of N, O and F, is left out, so its count can be short.", "Energies are from the valence-band top, and states are counted down to −12 eV. A shell may have gaps between its marks, so its centre is a mean and needn't be a level. Weight in a distant band can pull a mark far out, and the centre too.", "The shares of the highest filled and the lowest empty state are means over any states that are degenerate with them. Those within 0.3 eV can differ, since a flatter band nearby can outweigh that state.", "In reality the 5f states of Th are much changed by spin–orbit coupling and by correlation, which are left out, so their figures are only a rough guide.", "The rest of the states lies in shells that aren't named, such as most elements' outer s, or in no orbital, as between the atoms. Most metals' empty p shells aren't projected on, so their neighbours' counts and shares take in part of that weight.", "The d shell of Th is wide enough to take in part of the neighbours' states, so its weight in the filled states can be too high.", "The f shell of Th is empty in the free atom, so its count is mixed in from other states, and its weight in the filled states depends much on the projection.", "These states are calculated without spin–orbit coupling, which would split Th 5f and Th 6d.", "The remaining notes are on the crystal's structure and ground state.", "Nearly all the compounds of Fr from which the hull is built are copies of like elements' compounds, so a missing competing phase is likelier than usual.", "Where the moments lie on non-metals, the gap in r²SCAN can be far narrower than a hybrid functional's.", "With spin–orbit coupling a gap in r²SCAN is usually too narrow, so it needn't be nearer the real one than the gap without.", "r²SCAN can choose the wrong magnetic order, or give one to a crystal that really has none."], "caution": "The crystal's structure or ground state is in some doubt; see the notes after the results.", "values": {"filled_shells": {"Th 6d": {"electrons_per_atom": 1.1, "centre_eV": -2.25, "lower_mark_eV": -3.5, "upper_mark_eV": -1.1}, "Th 5f": {"electrons_per_atom": 0.5, "centre_eV": -1.32, "lower_mark_eV": -2.7, "upper_mark_eV": -0.5}, "F 2p": {"electrons_per_atom": 5.5, "centre_eV": -1.28, "lower_mark_eV": -2.9, "upper_mark_eV": -0.4}}, "shares_within_0.3_eV_of_the_valence_band_top_percent": {"F 2p": 92, "the rest": 8}, "shares_within_0.3_eV_of_the_conduction_band_bottom_percent": {"F 2p": 98, "the rest": 2}, "shares_of_the_highest_filled_state_percent": {"F 2p": 88, "the rest": 12}, "shares_of_the_lowest_empty_state_percent": {"F 2p": 98, "the rest": 2}, "other_spins_edge_below_the_valence_band_top_eV": 0.04, "other_spins_edge_above_the_conduction_band_bottom_eV": 6.54, "top_and_bottom_have_opposite_spins": false}, "structure": {"cell": {"a": 15.081, "b": 7.552, "c": 8.33, "beta": 121.86}, "sites": [["Fr", "8f", 0.1811, 0.0374, 0.1566], ["Th", "4e", 0, 0.5007, 0.25], ["F", "4e", 0, 0.1779, 0.25], ["F", "8f", 0.0764, 0.3968, 0.0716], ["F", "8f", 0.1169, 0.2864, 0.8023], ["F", "8f", 0.1494, 0.3215, 0.446]], "relaxed_in": "r²SCAN", "starting_structure": "a guess, made by putting other elements into another crystal's structure, with its cell estimated from like compounds, by learned potentials and a fit to DFT's volumes"}, "ground_state": {"method": "r²SCAN", "program": "our DFT code", "energy_above_hull_meV_per_atom": 15, "magnetic_order": "ferromagnetic", "kind_of_order_is_decided_in_this_method": false}, "notes_on_the_results": {"notes": ["The remaining notes are on the crystal's structure and ground state.", "The crystal's relaxation moved far from the starting structure.", "The magnetic order is undecided, since the lowest states are too close to rank with confidence."]}, "run_times": {"this_property": ["Our DFT code, r²SCAN single point with density of states (20 atoms, 100 k-points, 648-point k-mesh for the density of states, spin-polarised): 4.5 min on 16 vCPUs (Intel Xeon)."]}}